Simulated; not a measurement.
{"series": "Adsorption of ethyl compounds, EtX, on 4H-SiC(0001), with one OH on each top Si atom", "what_changes": "the head group X", "about": "These values are gathered from the members' own records, and the series may have further members that aren't given here. A pair of members is compared in the methods that have both. The methods disagree on it if two put it in opposite orders, each by more than any stated margin, and it's otherwise too close to tell if one is within that margin. Signs are counted likewise. A percentage is null where the mean size is within the margin. Agreement between methods doesn't show that they're right.", "quantities": [{"quantity": "adsorption energy, in eV", "methods_and_checks": ["Plane-wave PAW DFT, with one adsorbate in a periodic slab's cell. A learned potential proposed the poses, r²SCAN+rVV10 relaxed the best, and the other functionals took its lowest structure, which they relaxed again on metals and left as it was elsewhere, so another form may be lower in them. Each value is for the lowest structure found in which the adsorbate stays whole, counted from the clean slab and the free adsorbate, and is negative for binding. A member that reacted in every start, or in effect in its lowest structure, is missing. Reactions weren't searched for and no barrier was calculated, so a member with no remark on a lower product may be only metastable too. Members can also differ in their cell, as each one's coverage shows, and unlike surfaces in their slab's thickness and in how fully they're ended."], "members": [{"member": "C2H6", "note": "1.0 per nm²; no bond to the surface; its class is unchecked against measurements", "r²SCAN+rVV10": -0.21, "rev-vdW-DF2": -0.18, "RPBE-D3": -0.21, "HSE06-D3": -0.21, "ωB97M-V": -0.22}, {"member": "EtOH", "note": "1.0 per nm²; hydrogen-bonded; its class is unchecked against measurements", "r²SCAN+rVV10": -0.57, "rev-vdW-DF2": -0.53, "RPBE-D3": -0.43, "HSE06-D3": -0.54, "ωB97M-V": -0.51}, {"member": "EtSH", "note": "1.0 per nm²; hydrogen-bonded; its class is unchecked against measurements", "r²SCAN+rVV10": -0.38, "rev-vdW-DF2": -0.33, "RPBE-D3": -0.35, "HSE06-D3": -0.4, "ωB97M-V": -0.39}, {"member": "EtCOOH", "note": "1.0 per nm²; hydrogen-bonded; its class is unchecked against measurements", "r²SCAN+rVV10": -0.68, "rev-vdW-DF2": -0.6, "RPBE-D3": -0.52, "HSE06-D3": -0.63, "ωB97M-V": -0.65}, {"member": "EtI", "note": "1.0 per nm²; no bond to the surface; its class is unchecked against measurements", "r²SCAN+rVV10": -0.37, "rev-vdW-DF2": -0.32, "RPBE-D3": -0.36, "HSE06-D3": -0.41, "ωB97M-V": -0.41}], "agreement": {"margin": 0.05, "all methods": {"on_each_member's_sign": {"agree": 5, "disagree": 0}, "on_each_pair's_order": {"agree": 9, "disagree": 0, "too_close_to_tell": 1}}, "rev-vdW-DF2 against r²SCAN+rVV10": {"on_each_member's_sign": {"agree": 5, "disagree": 0}, "on_each_pair's_order": {"agree": 9, "disagree": 0, "too_close_to_tell": 1}, "mean_difference": 0.05, "mean_absolute_difference_as_percent_of_the_mean_size": 11.3, "mean_absolute_difference_in_changes_between_members_as_percent_of_their_mean_size": 9.6}, "RPBE-D3 against r²SCAN+rVV10": {"on_each_member's_sign": {"agree": 5, "disagree": 0}, "on_each_pair's_order": {"agree": 9, "disagree": 0, "too_close_to_tell": 1}, "mean_difference": 0.068, "mean_absolute_difference_as_percent_of_the_mean_size": 15.4, "mean_absolute_difference_in_changes_between_members_as_percent_of_their_mean_size": 39.5}, "HSE06-D3 against r²SCAN+rVV10": {"on_each_member's_sign": {"agree": 5, "disagree": 0}, "on_each_pair's_order": {"agree": 9, "disagree": 0, "too_close_to_tell": 1}, "mean_difference": 0.004, "mean_absolute_difference_as_percent_of_the_mean_size": 6.3, "mean_absolute_difference_in_changes_between_members_as_percent_of_their_mean_size": 20.2}, "ωB97M-V against r²SCAN+rVV10": {"on_each_member's_sign": {"agree": 5, "disagree": 0}, "on_each_pair's_order": {"agree": 9, "disagree": 0, "too_close_to_tell": 1}, "mean_difference": 0.006, "mean_absolute_difference_as_percent_of_the_mean_size": 6.8, "mean_absolute_difference_in_changes_between_members_as_percent_of_their_mean_size": 21.1}}}]}